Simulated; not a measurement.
{"title": "Ordered monolayers of R–OH (R = butyl) on bare Cu(111)", "method": "Plane-wave PAW DFT in VASP 6.6.1, at 0 K with no vibrations. rev-vdW-DF2 relaxed the structures, and r²SCAN+rVV10, optB88-vdW and BEEF-vdW are single points on those. The three vdW-DFs use VASP's recommended PAW datasets at 500 eV, and r²SCAN+rVV10 harder ones at 600 eV. The single points have real-space projectors, a dipole correction and on a metal a finer mesh of k-points than the relaxations. Smearing is Gaussian, of 0.15 eV on a metal and otherwise 0.03, and energies are extrapolated to none. At each density, rigid molecules with extended chains were packed from random starts, the learned potential PET-MAD-S with D3 relaxed and varied the best of those, and DFT relaxed the lowest few. The free molecule is the lowest of up to four conformers, with its chain extended.", "known_errors": "This kind of calculation missed our marks against measured monolayers, each of which was compared at its measured density, or else at the one with the lowest energy per molecule. For 33 layers the change of work function was off by 0.5 to 0.6 eV (69 to 87%, by the functional), mostly too negative, which is about as poor as guessing one value. Only 8 of those were measured from a clean face, and there rev-vdW-DF2 was off by 0.4 eV (56%). The tilts of 22 were off by 23° (109%), mostly too large. The thicknesses of 13 were off by 18%, and the densities of 18 by 19%, both mostly too small. The energies are unchecked. A second, harder search of 55 random layers found a packing over 0.1 eV lower for 3 of them, by up to 0.3 eV (16%). It moved their changes of work function, which depend strongly on the packing, by about 0.14 eV (12%) on average, and by up to 1.6 eV. Finer k-points moved 16 layers' energies by at most 0.02 eV (0.3% on average). The layer is a perfect crystal with at most three molecules in its cell, on a flat face. So small a cell can space the heads unevenly, which overstates a layer's crowding. A real layer has disordered chains, domains and pinholes, and may rebuild the face, as thiolates do on Cu, Ag and Au by binding adatoms. The search started from the stated form of the head, with acidic protons free to move, so another form may be lower. No barrier to forming the layer, or to its falling apart, was calculated. The energies leave out the entropy that a gas loses on binding, and any solvent, so they don't by themselves say which density forms. ", "face": {"name": "bare Cu(111)", "made": "The slab was cut from the bulk crystal, with 4 atomic layers. The lowest 2 are held at the bulk's places. It keeps the lattice constants of r²SCAN+rVV10, and was relaxed again in each layer's own cell."}, "molecule": {"formula": "C₄H₁₀O", "smiles": "OCCCC", "R": "butyl"}, "equation": "R–OH → RO* + ½ H₂", "notation": "* marks what is on the face, and a negative energy is downhill from the clean face and the gas. A tilt is from the face's normal, and the thickness runs from the clean face's highest atom to each molecule's highest, both other than H, and is averaged over the cell's molecules. The change of work function is that of the vacuum level over the face, against that under the slab.", "layers": [{"molecules_per_nm²": 5.21, "area_per_molecule_Å²": 19.2, "molecules_in_the_cell": 2, "k_points": "5×10", "energy_of_the_equation_per_molecule_eV": {"rev-vdW-DF2": -0.42, "r²SCAN+rVV10": -0.61, "optB88-vdW": -0.6, "BEEF-vdW": -0.07}, "energy_per_area_in_rev-vdW-DF2_eV_per_nm²": -2.2, "change_of_work_function_eV": {"rev-vdW-DF2": -1.6, "r²SCAN+rVV10": -1.63, "optB88-vdW": -1.52, "BEEF-vdW": -1.44}, "work_function_of_the_clean_slab_eV": {"rev-vdW-DF2": 5.07, "r²SCAN+rVV10": 4.95, "optB88-vdW": 5.08, "BEEF-vdW": 4.99}, "tilt_of_each_tail_degrees": [36, 28], "thickness_Å": 5.9, "gauche_bonds_within_the_cell's_tails": 0, "each_molecule's_bonds_to_the_face_Å": ["O–Cu 2.04, O–Cu 2.04, O–Cu 2.09", "O–Cu 2.03, O–Cu 2.08, O–Cu 2.09"], "packings_relaxed_with_the_potential": 78, "DFT's_other_packings_above_it_eV_per_molecule": [0.04, 0.11]}, {"molecules_per_nm²": 4.55, "area_per_molecule_Å²": 22.0, "molecules_in_the_cell": 1, "k_points": "8×9", "energy_of_the_equation_per_molecule_eV": {"rev-vdW-DF2": -0.48, "r²SCAN+rVV10": -0.68, "optB88-vdW": -0.67, "BEEF-vdW": -0.15}, "energy_per_area_in_rev-vdW-DF2_eV_per_nm²": -2.2, "change_of_work_function_eV": {"rev-vdW-DF2": -1.65, "r²SCAN+rVV10": -1.69, "optB88-vdW": -1.6, "BEEF-vdW": -1.5}, "work_function_of_the_clean_slab_eV": {"rev-vdW-DF2": 5.06, "r²SCAN+rVV10": 4.94, "optB88-vdW": 5.07, "BEEF-vdW": 4.98}, "tilt_of_each_tail_degrees": [44], "thickness_Å": 5.4, "gauche_bonds_within_the_cell's_tails": 0, "each_molecule's_bonds_to_the_face_Å": ["O–Cu 2.03, O–Cu 2.04, O–Cu 2.05"], "packings_relaxed_with_the_potential": 55, "DFT's_other_packings_above_it_eV_per_molecule": [0.04, 0.08]}, {"molecules_per_nm²": 3.64, "area_per_molecule_Å²": 27.4, "molecules_in_the_cell": 1, "k_points": "7×10", "energy_of_the_equation_per_molecule_eV": {"rev-vdW-DF2": -0.52, "r²SCAN+rVV10": -0.72, "optB88-vdW": -0.68, "BEEF-vdW": -0.2}, "energy_per_area_in_rev-vdW-DF2_eV_per_nm²": -1.9, "change_of_work_function_eV": {"rev-vdW-DF2": -1.5, "r²SCAN+rVV10": -1.54, "optB88-vdW": -1.45, "BEEF-vdW": -1.36}, "work_function_of_the_clean_slab_eV": {"rev-vdW-DF2": 5.07, "r²SCAN+rVV10": 4.95, "optB88-vdW": 5.08, "BEEF-vdW": 4.98}, "tilt_of_each_tail_degrees": [51], "thickness_Å": 5.0, "gauche_bonds_within_the_cell's_tails": 0, "each_molecule's_bonds_to_the_face_Å": ["O–Cu 2.03, O–Cu 2.04, O–Cu 2.04"], "packings_relaxed_with_the_potential": 53, "DFT's_other_packings_above_it_eV_per_molecule": [0.05, 0.07]}], "between_the_densities": {"molecules_per_nm²_with_the_lowest_energy_per_molecule": {"rev-vdW-DF2": 3.64, "r²SCAN+rVV10": 3.64, "optB88-vdW": 3.64, "BEEF-vdW": 3.64}, "one_density_is_within_0.05_eV_of_the_lowest_in_every_method": true, "energy_of_each_added_molecule_eV": {"from 3.64 to 4.55 per nm²": {"rev-vdW-DF2": -0.3, "r²SCAN+rVV10": -0.5, "optB88-vdW": -0.6, "BEEF-vdW": 0.0}, "from 4.55 to 5.21 per nm²": {"rev-vdW-DF2": 0.0, "r²SCAN+rVV10": -0.2, "optB88-vdW": -0.1, "BEEF-vdW": 0.5}}, "note": "An added molecule's energy is a small difference between two layers, which magnifies their errors several times."}, "structure_of_one_layer": {"molecules_per_nm²": 4.55, "cell_Å": [[-2.518, 4.36, 0.0], [-3.776, -2.18, 0.0], [0.0, 0.0, 30.0]], "atoms_Å": ["Cu -2.52 1.45 1.00 held", "Cu -1.26 0.73 3.06 held", "Cu 0.00 0.01 5.12", "Cu -5.02 1.46 7.14", "Cu -1.26 -0.73 1.00 held", "Cu -2.52 2.91 3.06 held", "Cu -1.25 2.18 5.12", "Cu -3.74 -0.71 7.19", "Cu -3.78 -0.73 1.00 held", "Cu -2.52 -1.45 3.06 held", "Cu -3.74 2.20 5.17", "Cu -2.55 1.49 7.26", "Cu -5.04 1.45 1.00 held", "Cu -3.78 0.73 3.06 held", "Cu -2.51 0.00 5.16", "Cu -1.24 -0.77 7.28", "O -1.22 0.77 8.62", "C -1.04 0.96 10.03", "C 0.06 0.06 10.59", "C 0.36 0.37 12.06", "C 1.44 -0.52 12.66", "H -2.00 0.75 10.54", "H -0.79 2.02 10.21", "H -0.24 -0.99 10.47", "H 0.97 0.21 9.98", "H 0.67 1.43 12.15", "H -0.57 0.28 12.66", "H 1.12 -1.58 12.66", "H 1.67 -0.23 13.70", "H 2.37 -0.46 12.07"]}, "run_times": ["rev-vdW-DF2 relaxation of a molecule in VASP, with the learned potential PET-MAD-S choosing the steps, 2 runs (15 atoms): 256 to 331 s each on 32 vCPUs (AMD EPYC).", "single points of a molecule in VASP, in rev-vdW-DF2, optB88-vdW, BEEF-vdW (15 atoms): 272 s on 32 vCPUs (AMD EPYC).", "single points of a molecule in VASP, in r²SCAN+rVV10 (15 atoms): 201 s on 32 vCPUs (AMD EPYC).", "rev-vdW-DF2 relaxation of a molecule in VASP, with the learned potential PET-MAD-S choosing the steps (2 atoms): 160 s on 8 vCPUs (AMD EPYC).", "single points of a molecule in VASP, in rev-vdW-DF2, optB88-vdW, BEEF-vdW (2 atoms): 206 s on 8 vCPUs (AMD EPYC).", "single points of a molecule in VASP, in r²SCAN+rVV10 (2 atoms): 183 s on 8 vCPUs (AMD EPYC).", "search over packings with the learned potential PET-MAD-S and D3 (56 atoms): 336 s on 32 vCPUs (AMD EPYC).", "rev-vdW-DF2 relaxation in VASP, with the learned potential PET-MAD-S choosing the steps, 3 runs (56 atoms): 944 to 2,956 s each on 32 vCPUs (AMD EPYC, Intel Xeon).", "rev-vdW-DF2 relaxation in VASP, with the learned potential PET-MAD-S choosing the steps, 13 runs (16 to 34 atoms): 484 to 3,147 s each on 16 vCPUs (AMD EPYC, Intel Xeon).", "single points in VASP, in rev-vdW-DF2, optB88-vdW, BEEF-vdW (56 atoms): 2,017 s on 32 vCPUs (AMD EPYC).", "single points in VASP, in r²SCAN+rVV10, 6 runs (16 to 56 atoms): 574 to 1,513 s each on 32 vCPUs (AMD EPYC, Intel Xeon).", "single points in VASP, in rev-vdW-DF2, with spin (56 atoms): 561 s on 32 vCPUs (AMD EPYC).", "single points in VASP, in rev-vdW-DF2, optB88-vdW, BEEF-vdW, 7 runs (16 to 34 atoms): 816 to 2,255 s each on 16 vCPUs (AMD EPYC).", "search over packings with the learned potential PET-MAD-S and D3, 2 runs (30 to 34 atoms): 139 to 162 s each on 16 vCPUs (AMD EPYC, Intel Xeon).", "single points in VASP, in rev-vdW-DF2, with spin, 2 runs (30 to 34 atoms): 545 to 635 s each on 16 vCPUs (AMD EPYC)."]}